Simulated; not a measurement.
{"material": "amorphous Ge₃₆Te₆₄", "family": "chalcogenide glasses", "design": {"Ge": 36, "As": 0, "Sb": 0, "Si": 0, "Ga": 0, "chalcogens": {"Te": 100}}, "nominal_atomic_percent": {"Ge": 36, "Te": 64.0}, "method": "One small cell of this glass, which a learned potential quenched from the melt. r²SCAN-D3 in the DFT code relaxed the atoms without spin, in a cell whose volume the potential had set, and HSE06 was run on the result. A gap lies between a cell's highest filled and lowest empty levels at Γ. The gap without tail states leaves about four orbitals per hundred atoms out of each band. The formation energy is from the elements' crystals, with no correction. The quench is many orders of magnitude faster than any real melt's, and the glass has no hydrogen or pores, so a deposited film may be denser or lighter. This composition may crystallise or unmix when it is really melted. In tests r²SCAN-D3 lowered the potential's resting cells by 20 to 75 meV/atom, so the potential's structures are approximate.", "check_against_measurements": "None of these values has been checked against measurements.", "atoms_in_the_cell": {"Ge": 29, "Te": 52}, "shows_crystalline_order": false, "formation_energy_ev_per_atom": 0.049, "r2scan_gap_ev": 0.304, "r2scan_gap_without_tail_states_ev": 0.902, "hse06_gap_ev": 0.449, "hse06_gap_without_tail_states_ev": 1.177, "relaxation": {"converged": true, "steps": 24, "energy_change_ev": -3.048, "largest_force_left_ev_per_angstrom": 0.04}, "structure_from_the_learned_potential": {"cubic_cell_side_angstrom": 13.917, "positions_angstrom": {"Ge": [[5.723, 9.055, 4.0], [11.422, 4.799, 8.899], [10.054, 5.029, 2.131], [5.195, 5.631, 6.465], [5.654, 4.466, 12.247], [9.025, 11.299, 4.21], [0.754, 10.842, 9.271], [4.367, 11.174, 12.688], [1.134, 5.991, 1.23], [6.049, 12.404, 1.993], [6.843, 7.143, 2.593], [2.279, 13.711, 0.772], [9.502, 10.232, 11.227], [0.326, 7.06, 9.438], [3.615, 3.836, 2.982], [9.092, 3.759, 5.598], [7.42, 8.857, 11.717], [5.049, 0.12, 7.876], [1.858, 12.921, 8.191], [11.122, 11.999, 8.06], [2.472, 6.861, 4.495], [11.399, 13.311, 12.822], [9.342, 13.619, 7.267], [6.73, 5.959, 0.145], [7.564, 3.213, 8.76], [1.917, 3.253, 12.416], [12.709, 2.289, 1.183], [0.371, 2.83, 8.819], [9.617, 3.193, 12.93]], "Te": [[2.78, 4.506, 5.622], [0.305, 0.875, 7.11], [7.908, 3.713, 1.188], [0.342, 1.139, 13.111], [7.679, 5.897, 8.555], [8.297, 11.094, 1.732], [9.321, 13.854, 4.655], [10.168, 1.06, 0.654], [6.213, 0.619, 3.52], [11.654, 4.855, 0.062], [5.601, 9.073, 13.625], [8.633, 6.621, 12.363], [11.754, 6.934, 10.448], [5.791, 2.476, 6.952], [9.78, 6.157, 6.76], [13.624, 4.903, 7.338], [9.927, 2.198, 7.958], [4.086, 3.019, 13.846], [3.632, 12.464, 6.337], [9.494, 7.501, 2.741], [5.904, 8.631, 9.571], [13.859, 7.527, 4.507], [4.548, 11.08, 10.077], [3.466, 6.892, 2.047], [4.148, 10.839, 2.847], [6.497, 4.989, 4.156], [12.483, 2.902, 10.669], [5.531, 13.353, 13.52], [4.08, 8.276, 6.003], [13.052, 0.674, 3.408], [11.269, 10.011, 4.467], [7.099, 2.408, 11.229], [1.131, 5.733, 12.576], [0.822, 3.817, 2.624], [1.374, 9.095, 11.13], [13.882, 9.014, 7.597], [9.056, 12.729, 11.641], [13.345, 7.863, 1.805], [3.425, 0.123, 10.095], [2.829, 3.174, 9.841], [1.866, 11.3, 13.347], [11.989, 11.348, 0.603], [0.72, 12.524, 2.69], [7.34, 10.115, 5.769], [4.527, 5.725, 10.219], [3.524, 1.142, 3.581], [11.261, 3.719, 4.021], [11.461, 9.315, 12.746], [9.943, 9.749, 8.675], [12.775, 12.524, 10.06], [12.727, 11.857, 5.935], [7.238, 12.772, 8.545]]}}, "structure_relaxed_by_dft": {"cubic_cell_side_angstrom": 13.917, "positions_angstrom": {"Ge": [[5.775, 9.158, 4.181], [10.871, 5.326, 8.711], [9.953, 5.137, 2.019], [5.124, 5.381, 6.519], [5.608, 4.297, 12.245], [9.007, 11.448, 4.44], [0.681, 10.791, 8.968], [4.446, 10.994, 12.715], [1.161, 6.169, 1.176], [5.873, 12.367, 2.231], [6.759, 7.235, 2.571], [2.085, 0.109, 1.066], [9.917, 10.204, 11.233], [0.34, 6.847, 9.08], [3.577, 3.627, 2.735], [8.829, 4.167, 5.685], [7.831, 8.837, 11.658], [5.234, 0.051, 8.009], [1.978, 12.809, 8.09], [11.329, 12.254, 8.163], [2.586, 6.684, 4.537], [11.652, 13.189, 13.271], [9.455, 13.911, 7.672], [6.644, 5.898, 13.903], [7.493, 3.29, 8.91], [1.711, 3.672, 12.187], [12.494, 2.39, 1.051], [0.029, 2.643, 8.942], [9.577, 3.028, 12.877]], "Te": [[2.795, 4.242, 5.433], [0.532, 0.842, 7.024], [7.873, 3.745, 1.084], [13.894, 1.603, 12.69], [7.308, 6.045, 8.705], [8.335, 11.367, 1.918], [9.239, 0.058, 5.053], [10.101, 0.989, 0.773], [5.974, 0.604, 3.683], [11.595, 4.822, 0.009], [6.081, 9.168, 13.598], [8.668, 6.441, 12.282], [11.95, 7.006, 10.47], [5.866, 2.382, 7.0], [9.529, 6.59, 6.718], [13.159, 4.689, 7.395], [10.038, 2.578, 8.22], [3.786, 2.912, 13.558], [3.965, 12.327, 6.438], [9.399, 7.651, 2.405], [6.486, 8.932, 9.441], [13.87, 6.807, 4.57], [4.799, 11.235, 10.127], [3.507, 6.958, 2.109], [3.958, 10.696, 2.875], [6.644, 5.089, 4.204], [11.885, 2.195, 10.658], [5.149, 13.268, 13.797], [4.198, 8.11, 6.114], [13.706, 0.33, 2.706], [11.197, 10.092, 4.916], [6.852, 2.169, 11.205], [1.243, 6.24, 12.511], [0.89, 3.81, 2.202], [1.822, 9.129, 10.633], [0.16, 8.958, 7.198], [9.379, 12.619, 11.961], [13.387, 7.919, 2.131], [3.424, 0.063, 10.015], [2.45, 3.626, 9.628], [1.867, 10.472, 13.058], [11.493, 11.052, 1.005], [0.967, 11.75, 2.177], [7.289, 10.277, 5.997], [4.651, 5.697, 10.3], [3.184, 0.946, 3.459], [10.961, 3.912, 4.02], [11.843, 9.248, 12.801], [10.294, 9.887, 8.611], [12.986, 12.453, 10.173], [12.68, 12.246, 5.899], [7.436, 13.043, 9.121]]}}, "run_times": ["a learned potential's quench at 0.5 K/ps in LAMMPS, 4 melts to a run, 4 runs (400 atoms): 4,213 to 4,802 s each on 4 vCPUs (AMD EPYC, Intel Xeon).", "a learned potential's quench of 6 small cells in LAMMPS (80 atoms): 265 s on 4 vCPUs (Intel Xeon).", "r²SCAN-D3 relaxation, 6 runs (80 to 81 atoms): 140 to 714 s each on 16 vCPUs (AMD EPYC, Intel Xeon).", "r²SCAN-D3 single point, 6 runs (80 to 81 atoms): 11 to 51 s each on 16 vCPUs (AMD EPYC, Intel Xeon).", "HSE06 single point, 6 runs (80 to 81 atoms): 29 to 112 s each on 16 vCPUs (AMD EPYC, Intel Xeon)."]}